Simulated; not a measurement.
{"property": "how strain changes a point defect's energies", "host": "4H-SiC", "formula": "SiC", "defect": "Ga on a site of Si paired with S on a site of C", "symbol": "Ga_Si–S_C", "method": "Plane-wave PAW DFT, in a supercell of 400 sites with one k-point at Γ, Gaussian smearing of 0.01 eV and no symmetry, at 0 K and without vibrations, dispersion or spin–orbit coupling. Each charge starts from its own lowest site, structure and spin, which a search of many sites, rebonded shapes and random moves had found in r²SCAN and HSE06, without strain and with an older build. HSE06 relaxed the atoms to 0.005 eV/Å without strain, and to 0.01 at each strain of the series. DD-r²SCAN and r²SCAN each moved the atoms again, without strain. Each method has its own lattice and elastic constants, and its cutoff's middle is 390 eV in HSE06, 450 eV in DD-r²SCAN and 450 eV in r²SCAN. DD-r²SCAN is a dielectric-dependent global hybrid on r²SCAN, whose 15.1% of exact exchange is the inverse of r²SCAN's optical permittivity. G₀W₀ gives only the slope of the host's gap, on r²SCAN's orbitals and lattice and among 6×6×2 k-points. Each relaxed cell was searched for lower electronic states, with an open shell's net spin held. A strained one starts from the unstrained structure and magnetic order, so another form may come lower under strain. Dipoles come from the stress less the perfect supercell's, averaged over the defect's own symmetry. Charged formation energies have Kumagai and Oba's correction, with r²SCAN's static permittivity and its slope in the strain. Their dipoles take the band edge's own slope, in place of the program's estimated offset.", "known_error": "Against measurements, and as a share of their mean size, HSE06 missed the volumes of 12 dopants in Si, Ge, GaAs and diamond by 20% on average, the pressure shifts of 16 levels in Si, Ge, GaAs and InP by 19%, and the traceless dipoles of 6 defects in Si and diamond by 26%, with every clear sign right. Most of those levels' shifts are largely the band's own. No other host was checked, and so no oxide or nitride.", "definitions": "Strain and stress are positive in tension. The conventional cell's a lies along x and its b in the plane of x and y, and tensors are listed as xx, yy, zz, yz, xz and xy. The elastic dipole is minus the formation energy's slope in the strain, with the atoms' chemical potentials fixed. The relaxation volume is that energy's slope in the pressure, where 1 Å³ is 6.24 meV/GPa. It's the crystal's change of volume at a fixed number of sites. An atom's listed neighbours are only its nearest, and may leave out bonds that are over about a tenth longer. A charged defect's values depend on where its electrons go, and have the Fermi level tied to the valence band's top unless they name the conduction band. Where a strain splits either edge, dipoles and slopes take its mean, while the series takes the highest valence state and the lowest conduction one. Under biaxial strain the crystal is a film on the named plane with a free face, and under uniaxial stress a bar along the named direction with free sides, both by linear elasticity. Slopes are for the printed orientation under each equivalent plane or direction. The series takes at each sign the one that lowers the energy most, as if the defect could turn. Each charge is oriented and turned by itself, so the difference of two charges' printed slopes needn't be a level's. The values hold only for the printed form and its copies under the host's symmetry. Any form on an unlike site or along an unlike bond (basal instead of along c, or the reverse) wasn't strained, though it can lie close in energy and have slopes of the other sign.", "notes": [], "host_crystal": {"space_group": "P6_3mc", "a_b_c_Å": {"HSE06": [3.073, 3.073, 10.056], "DD-r²SCAN": [3.069, 3.069, 10.048], "r²SCAN": [3.078, 3.078, 10.077]}, "volume_per_atom_Å3": {"HSE06": 10.28, "DD-r²SCAN": 10.25, "r²SCAN": 10.33}, "bulk_modulus_GPa": {"HSE06": 233, "DD-r²SCAN": 235, "r²SCAN": 227}, "elastic_constants_in_HSE06_GPa": {"C11": 528, "C12": 115, "C13": 58, "C33": 577, "C44": 171, "C66": 207}, "band_gap_eV": {"HSE06": 3.15, "DD-r²SCAN": 3.51, "r²SCAN": 2.61}, "gap_under_pressure_meV_per_GPa": {"HSE06": 2.4, "DD-r²SCAN": 3.0, "r²SCAN": 2.2, "G₀W₀": 4.4}, "dipole_to_add_per_unit_charge_for_the_conduction_band_in_HSE06_eV": [-2.6, -2.6, 6.7, 0.0, 0.0, 0.0]}, "states": [{"charge": 1, "net_spin_μB": 0, "structure_in_HSE06": {"point_group_within_0.1_Å": "m", "in_words": "One Ga has 3 C at 1.94 to 1.95 Å and 1 S at 2.27 Å, and lies 0.33 Å from a site of Si, which in the perfect crystal has 4 neighbours at a mean 1.89 Å. One S has 3 Si at 2.15 to 2.17 Å and 1 Ga at 2.27 Å, and lies on a site of C, which in the perfect crystal has 4 neighbours at a mean 1.88 Å. The host's other largest moves are Si by 0.33 Å.", "nearest_atoms_Å": ["Ga 0.92 0.53 0.40", "S -0.92 -0.53 -0.40", "C 2.31 -0.57 -0.39", "C 0.66 2.29 -0.39", "C 0.66 0.38 2.32", "Si -0.89 -2.54 0.37", "Si -2.65 0.50 0.37", "Si -0.89 -0.51 -2.56"]}, "Bader_charges_and_volumes_in_HSE06": "Ga +1.32 e and 9.5 Å³; S -1.53 e and 19.5 Å³; the perfect host's C -2.87 e and 16.3 Å³; the perfect host's Si +2.87 e and 4.3 Å³", "elastic_dipole_eV": {"HSE06": [19.8, 20.9, 16.5, -0.4, -0.7, -1.0], "DD-r²SCAN": [19.9, 21.0, 16.6, -0.4, -0.7, -1.0], "r²SCAN": [19.5, 20.7, 16.2, -0.4, -0.7, -1.0]}, "relaxation_volume_Å3": {"HSE06": 13.1, "DD-r²SCAN": 13.1, "r²SCAN": 13.3}, "relaxation_volume_with_the_Fermi_level_at_the_conduction_band_Å3": {"HSE06": 13.5, "DD-r²SCAN": 13.5, "r²SCAN": 13.6}, "slopes_of_the_formation_energy": {"meV_per_%_of_biaxial_strain": {"(0 0 1)": {"HSE06": -374, "DD-r²SCAN": -379, "r²SCAN": -373}}, "meV_per_%_of_strain_under_uniaxial_stress": {"[1 0 0], [1 1 0]": {"HSE06": -141, "DD-r²SCAN": -144, "r²SCAN": -142}, "[0 1 0]": {"HSE06": -162, "DD-r²SCAN": -165, "r²SCAN": -163}}}}, {"charge": 0, "net_spin_μB": 1, "structure_in_HSE06": {"point_group_within_0.04_Å": "m", "in_words": "One Ga has 3 C at 1.94 to 1.95 Å and 1 S at 2.27 Å, and lies 0.30 Å from a site of Si, which in the perfect crystal has 4 neighbours at a mean 1.89 Å. One S has 3 Si at 2.15 to 2.25 Å and 1 Ga at 2.27 Å, and lies on a site of C, which in the perfect crystal has 4 neighbours at a mean 1.88 Å. The host's other largest moves are Si by 0.44 Å. The largest moments, in μB, are 0.16 on Si.", "nearest_atoms_Å": ["Ga 0.00 -0.02 -1.13", "S 0.00 0.02 1.14", "C 1.65 -0.98 -1.52", "C -1.65 -0.98 -1.52", "C 0.00 1.88 -1.53", "Si 1.75 -1.04 1.77", "Si -1.75 -1.04 1.77", "Si 0.00 2.16 1.83"]}, "Bader_charges_and_volumes_in_HSE06": "Ga +1.33 e and 9.5 Å³; S -1.50 e and 19.6 Å³", "elastic_dipole_eV": {"HSE06": [21.0, 22.8, 17.2, -0.1, 0.0, 0.0], "DD-r²SCAN": [21.1, 22.6, 17.8, -0.1, 0.0, 0.0], "r²SCAN": [20.6, 22.2, 17.0, -0.1, 0.0, 0.0]}, "relaxation_volume_Å3": {"HSE06": 14.0, "DD-r²SCAN": 14.0, "r²SCAN": 14.1}, "slopes_of_the_formation_energy": {"meV_per_%_of_biaxial_strain": {"(0 0 1)": {"HSE06": -404, "DD-r²SCAN": -405, "r²SCAN": -398}}, "meV_per_%_of_strain_under_uniaxial_stress": {"[1 0 0]": {"HSE06": -149, "DD-r²SCAN": -152, "r²SCAN": -150}, "[1 1 0], [0 1 0]": {"HSE06": -165, "DD-r²SCAN": -166, "r²SCAN": -164}}}}], "levels": [{"transition": "(+1/0)", "notes": ["These charges' lowest forms are different centres, on unlike sites, along unlike axes or with their parts exchanged. So this level and its shifts hold only if the defect can move from one to the other."], "above_the_valence_band_eV": {"HSE06": 2.9, "DD-r²SCAN": 3.02, "r²SCAN": 2.39}, "growth_of_its_distance_from_the_valence_band_meV_per_GPa": {"HSE06": 6, "DD-r²SCAN": 6, "r²SCAN": 5}, "growth_of_its_distance_from_the_conduction_band_meV_per_GPa": {"HSE06": -3, "DD-r²SCAN": -3, "r²SCAN": -3}}], "agreement_of_the_methods": "Each of the defect's volumes and slopes has 3 methods. Of the 10 that aren't close to zero, they agree on every sign, and their range is a median 2% of the largest size. They agree on the order of the charges' volumes.", "series_in_HSE06": {"hydrostatic_pressure": {"volume_change_%": [-1.5, 0.0, 1.5], "pressure_GPa": [3.6, 0.0, -3.38], "band_gap_eV": [3.154, 3.146, 3.137], "charge_+1": {"change_in_formation_energy_meV": [289, 0, -282], "the_same_at_the_conduction_band_meV": [297, 0, -291], "mean_distance_from_Ga_to_its_3_nearest_C_Å": [1.935, 1.944, 1.954], "mean_distance_from_S_to_its_3_nearest_Si_Å": [2.15, 2.159, 2.169]}, "charge_0": {"change_in_formation_energy_meV": [308, 0, -302], "mean_distance_from_Ga_to_its_3_nearest_C_Å": [1.935, 1.945, 1.954], "mean_distance_from_S_to_its_3_nearest_Si_Å": [2.17, 2.181, 2.192]}, "(+1/0)_between_different_centres_above_the_valence_band_eV": [2.921, 2.902, 2.883]}, "biaxial_strain_on_(0 0 1)": {"strain_%": [-2.0, -1.0, 0.0, 1.0, 2.0], "stress_GPa": [-13.71, -6.58, 0.0, 6.06, 11.62], "volume_change_per_unit_strain": 1.8, "band_gap_eV": [2.986, 3.073, 3.146, 3.145, 3.042], "rise_of_the_valence_top_beyond_its_mean_slope_meV": [14, 3, 0, 62, 158], "charge_+1": {"change_in_formation_energy_meV": [777, 381, 0, -308, -575], "the_same_at_the_conduction_band_meV": [617, 308, 0, -309, -679], "mean_distance_from_Ga_to_its_3_nearest_C_Å": [1.925, 1.935, 1.944, 1.954, 1.964], "mean_distance_from_S_to_its_3_nearest_Si_Å": [2.138, 2.149, 2.159, 2.17, 2.181]}, "charge_0": {"change_in_formation_energy_meV": [803, 403, 0, -405, -820], "mean_distance_from_Ga_to_its_3_nearest_C_Å": [1.914, 1.929, 1.945, 1.961, 1.977], "mean_distance_from_S_to_its_3_nearest_Si_Å": [2.149, 2.165, 2.181, 2.196, 2.205]}, "(+1/0)_between_different_centres_above_the_valence_band_eV": [2.928, 2.924, 2.902, 2.805, 2.657]}, "uniaxial_stress_along_[1 0 0]_unless_another_is_named": {"strain_%": [-1.0, 0.0, 1.0], "stress_GPa": [-5.12, 0.0, 4.87], "volume_change_per_unit_strain": 0.71, "band_gap_eV": [3.04, 3.146, 3.068], "rise_of_the_valence_top_beyond_its_mean_slope_meV": [55, 0, 50], "charge_+1": {"direction": ["[1 0 0]", null, "[0 1 0]"], "change_in_formation_energy_meV": [195, 0, -113], "the_same_at_the_conduction_band_meV": [89, 0, -191], "mean_distance_from_Ga_to_its_3_nearest_C_Å": [1.942, 1.944, 1.951], "mean_distance_from_S_to_its_3_nearest_Si_Å": [2.156, 2.159, 2.166]}, "charge_0": {"direction": ["[1 0 0]", null, "[1 1 0]"], "change_in_formation_energy_meV": [145, 0, -174], "mean_distance_from_Ga_to_its_3_nearest_C_Å": [1.939, 1.945, 1.951], "mean_distance_from_S_to_its_3_nearest_Si_Å": [2.175, 2.181, 2.186]}, "(+1/0)_between_different_centres_above_the_valence_band_eV": [2.852, 2.902, 2.842]}}, "run_times": ["HSE06 relaxation and search for lower states of the perfect supercell, in the DFT code (400 atoms): 36 s on one H200.", "HSE06 relaxation and search for lower states, in the DFT code, 2 runs (400 atoms): 36 to 38 s each on one H100.", "HSE06 relaxations and searches for lower states under strain of the perfect supercell, in the DFT code, 4 runs (400 atoms): 63 to 113 s each on one H200.", "HSE06 relaxations and searches for lower states under strain, in the DFT code, 2 runs (400 atoms): 217 to 242 s each on one H100.", "HSE06 relaxations and searches for lower states under strain of the perfect supercell, in the DFT code (400 atoms): 61 s on one H100.", "DD-r²SCAN relaxation and search for lower states of the perfect supercell, in the DFT code (400 atoms): 45 s on one H100.", "DD-r²SCAN relaxation and search for lower states, in the DFT code, 2 runs (400 atoms): 46 to 47 s each on one H100.", "r²SCAN relaxation and search for lower states of the perfect supercell, in the DFT code (400 atoms): 122 s on 16 vCPUs (AMD EPYC).", "r²SCAN relaxation and search for lower states, in the DFT code, 2 runs (400 atoms): 199 to 285 s each on 16 vCPUs (AMD EPYC 9755)."]}